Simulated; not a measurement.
{"material": "C2/c Y₂SiO₅(10-1) on Pnma SrZnO₂(101)", "family": "junctions of semiconductors and insulators", "design": {"substrate": "SrZnO2", "film": "Y2SiO5", "fit": 1}, "method": "One abrupt interface between two stoichiometric slabs in vacuum, at 0 K, with the film strained to the substrate. Indices are on the axes of each space group's standard setting. Each crystal was relaxed beforehand in r²SCAN+rVV10 in VASP. The learned potential PET-MAD ranked its faces and endings, and with D3 chose the arrangement, and but for magnetic metals and some other magnets set the film's thinning and inner displacements and each slab's far face, which DFT holds as they are. r²SCAN+rVV10 in our DFT code (PAW, 480 eV, dipole correction) relaxed up to 6 Å on each side of the interface, and the same atoms of each slab alone, for up to three pairs of endings. The values are those of the pair with the highest work of separation less the cost of its two cuts, which is the potential's less what the bare slabs gain in DFT. Band edges are those of the unstrained bulk crystals in HSE06, plus any spin–orbit shift from r²SCAN in VASP, lined up by the atoms' potentials in each slab's middle, and followed to the interface along any field there.", "check_against_measurements": {"summary": "The valence offsets were compared with published measurements on 103 pairs, whatever face was measured, and the conduction offsets on 40, many of them derived from measured gaps. They were 0.91 and 0.93 eV off (root mean square). Half of the valence offsets were within 0.38 eV, but 19 missed by over 1 eV, and the worst by 3.9 eV. Sorted afterwards, those with a face that is said to be made neutral by a partly filled plane, or with a warning of a field, did no better than predicting no change, and those with a gap of over 6 eV were about 1.2 eV off. The work and the dipole are unchecked. About a fifth of the library was added after this comparison: most of its magnets, ordered alloys and semimetals, every crystal of over 24 atoms, and those with Pr, Nd or a noble gas.", "properties": {"valence offset": {"bar": "missed, with a mean error in a change of 0.92 eV, against a bar of 0.35 and 1.76 for predicting no change", "least_change_taken_as_resolved": "0.95 eV"}, "conduction offset": {"bar": "missed, with a mean error in a change of 0.70 eV, against a bar of 0.35 and 1.42 for predicting no change", "least_change_taken_as_resolved": "0.95 eV"}}}, "known_limit": "Our DFT code often warns that a k-mesh, which is shifted off Γ, lacks the crystal's symmetry. For 107 bulk crystals with that warning, the HSE06 gaps were within 0.1 eV of VASP's. Its effect on the slabs is untested.", "warnings": ["Only those faces of Y₂SiO₅ that have small cells were tried, so it may have one of lower energy.", "Nothing tests how far the two crystals would react in time, or whether this interface could be grown. Other faces, endings or oxygen contents can give very different values."], "substrate": {"formula": "SrZnO2", "space_group": "Pnma", "lattice_lengths_A": [5.791, 3.333, 11.318], "face": "(101)", "cells_in_the_ending": 1, "outer_planes_before_relaxing": "Zn, SrO₂ at 0.6 Å, ZnO₂ at 1.2 Å, Sr at 1.9 Å", "on_the_relaxed_bare_face": "each element's outermost atom lies at a depth of 0.0 Å for Zn, 0.4 Å for O and 0.6 Å for Sr", "hse06_gap_eV": 3.86, "r2scan_rvv10_gap_without_spin_orbit_coupling_eV": 2.74, "spin_orbit_coupling_included": true, "bare_ionisation_energy_eV": 5.33, "bare_electron_affinity_eV": 1.48}, "film": {"formula": "Y2SiO5", "space_group": "C2/c", "lattice_lengths_A": [14.412, 6.704, 10.377], "face": "(10-1)", "cells_in_the_ending": 1, "outer_planes_before_relaxing": "O₄, Y₂ at 0.4 Å, Si₂O₂ at 1.0 Å, Y₂O₂ at 1.7 Å", "on_the_relaxed_bare_face": "each element's outermost atom lies at a depth of 0.0 Å for O, 0.6 Å for Y and 0.8 Å for Si", "note": "The lattice lengths are the unstrained crystal's, and the bare levels the strained film's.", "hse06_gap_eV": 6.56, "r2scan_rvv10_gap_without_spin_orbit_coupling_eV": 5.42, "spin_orbit_coupling_included": true, "bare_ionisation_energy_eV": 8.04, "bare_electron_affinity_eV": 1.48}, "fit": "1 cell of Y₂SiO₅(10-1) on 2 of SrZnO₂(101), with [010] along [010], in 84.7 Å² and 256 atoms; the film is strained by +1.8% and −0.6% in the plane and −0.4% along its normal", "values": {"valence_offset_eV": -0.87, "conduction_offset_eV": 1.84, "work_of_separation_J_per_m2": 1.13, "shortest_distance_across_A": 2.0, "interface_dipole_eV": 1.84, "alignment": "straddling (type I), with the lower conduction edge in SrZnO₂ and the higher valence edge in SrZnO₂"}, "standard_errors": {}, "definitions": {"valence_offset_eV": "The film's valence edge less the substrate's.", "conduction_offset_eV": "The film's conduction edge less the substrate's.", "work_of_separation_J_per_m2": "The energy to part the interface into two relaxed slabs, with the film still strained.", "shortest_distance_across_A": "The shortest distance between an atom of the substrate and one of the film.", "interface_dipole_eV": "How far joining raises the film's levels against the substrate's, from where a common vacuum level puts them."}, "search": ["the learned potential PET-MAD, with D3's dispersion, relaxed 64 placings of 4 pairs of endings, and has a work of separation of 1.20 J/m² for this one", "SrZnO₂ ends, before relaxing and in one cell of its face, in Zn, SrO₂ at 0.6 Å, ZnO₂ at 1.2 Å, Sr at 1.9 Å", "Y₂SiO₅ ends, before relaxing and in one cell of its face, in O₄, Y₂ at 0.4 Å, Si₂O₂ at 1.0 Å, Y₂O₂ at 1.7 Å"], "other_endings": ["in the same DFT with SrZnO₂ ending in Sr, ZnO₂ at 0.7 Å, SrO₂ at 1.3 Å, Zn at 1.9 Å and Y₂SiO₅ ending in O₂, Y₂O₂ at 0.4 Å, Si₂O₂ at 1.2 Å, Y₂O₂ at 1.8 Å, which ranks 0.15 J/m² behind: valence offset −1.50 eV, conduction offset +1.20 eV, dipole +0.60 eV and work of separation 1.12 J/m², with a bare ionisation energy of 5.09 eV for SrZnO₂, a bare ionisation energy of 7.19 eV for Y₂SiO₅ and O–Zn nearest across (its joined cell's furthest atom, of Zn, moved 0.94 Å; less sure, for the start of a reaction or of mixing)", "in the same DFT with Y₂SiO₅ ending in O₂, Y₂O₂ at 0.4 Å, Si₂O₂ at 1.2 Å, Y₂O₂ at 1.8 Å, which ranks 0.16 J/m² behind: valence offset −1.54 eV, conduction offset +1.17 eV, dipole +0.32 eV and work of separation 1.07 J/m², with a bare ionisation energy of 7.19 eV for Y₂SiO₅ and O–Zn nearest across (its joined cell's furthest atom, of O, moved 0.77 Å; less sure, for the start of a reaction or of mixing)"], "bonding": "shortest distance across 2.00 Å (O–Zn, the film's atom first); contacts within 1.17 times their covalent radii and 0.7 Å of both atoms' shortest: O–Zn 2.4 per nm² at 2.00–2.19 Å, Y–O 3.5 per nm² at 2.30–2.34 Å, O–Sr 4.7 per nm² at 2.51–3.00 Å, Si–Sr 1.2 per nm² at 3.19 Å", "structure": {"cell_A": [[6.666, 0.0, 0.0], [0.0, 12.714, 0.0], [0.0, 0.0, 53.76]], "symbols": "Zn Sr O O O O Zn Sr Sr Zn O O O O Sr Zn Zn Sr O O O O Zn Sr Sr Zn O O O O Sr Zn Zn Sr O O O O Zn Sr Sr Zn O O O O Sr Zn Zn Sr O O O O Zn Sr Sr Zn O O O O Sr Zn Zn Sr O O O O Zn Sr Sr Zn O O O O Sr Zn Zn Sr O O O O Zn Sr Sr Zn O O O O Sr Zn Zn Sr O O O O Zn Sr Sr Zn O O O O Sr Zn Zn Sr O O O O Zn Sr Sr Zn O O O O Sr Zn O O O O Y Y O O Si Si Y Y O O O O O O O O Y Y Si Si O O Y Y O O O O O O O O Y Y O O Si Si Y Y O O O O O O O O Y Y Si Si O O Y Y O O O O O O O O Y Y O O Si Si Y Y O O O O O O O O Y Y Si Si O O Y Y O O O O O O O O Y Y O O Si Si Y Y O O O O O O O O Y Y Si Si O O Y Y O O O O", "substrate_atoms": 128, "positions_from_the_learned_potential_A": [[2.5, 7.34, 6.83], [2.5, 0.73, 7.37], [2.5, 5.58, 7.4], [0.83, 8.26, 7.22], [0.83, 11.75, 7.74], [0.83, 2.61, 7.71], [2.5, 3.74, 7.81], [2.5, 9.91, 8.36], [0.83, 6.05, 9.18], [0.83, 12.22, 9.69], [2.5, 0.56, 9.89], [2.5, 4.25, 9.87], [2.5, 7.74, 10.22], [0.83, 10.41, 10.35], [0.83, 2.43, 10.45], [0.83, 8.5, 10.94], [2.5, 4.74, 11.74], [2.5, 10.81, 12.26], [2.5, 2.81, 12.35], [0.83, 5.5, 12.49], [0.83, 8.9, 12.86], [0.83, 12.67, 12.9], [2.5, 1.01, 13.08], [2.5, 7.11, 13.62], [0.83, 3.44, 14.24], [0.83, 9.54, 14.78], [2.5, 10.59, 14.96], [2.5, 1.65, 15.0], [2.5, 5.05, 15.38], [0.83, 7.74, 15.52], [0.83, 12.45, 15.6], [0.83, 5.81, 16.13], [2.5, 2.11, 16.89], [2.5, 8.18, 17.42], [2.5, 0.17, 17.5], [0.83, 2.86, 17.64], [0.83, 6.27, 18.02], [0.83, 10.03, 18.06], [2.5, 11.09, 18.24], [2.5, 4.47, 18.78], [0.83, 0.81, 19.4], [0.83, 6.9, 19.94], [2.5, 7.95, 20.12], [2.5, 11.72, 20.16], [2.5, 2.41, 20.53], [0.83, 5.1, 20.67], [0.83, 9.81, 20.76], [0.83, 3.17, 21.24], [2.47, 12.16, 22.09], [2.53, 5.46, 22.59], [2.49, 10.24, 22.71], [0.79, 0.26, 22.77], [0.79, 3.61, 23.12], [0.91, 7.38, 23.14], [2.53, 8.43, 23.28], [2.48, 1.88, 23.81], [0.81, 10.71, 24.69], [0.81, 4.23, 25.02], [2.47, 5.25, 25.21], [2.56, 9.08, 25.53], [2.41, 12.44, 25.33], [0.89, 2.42, 25.7], [0.93, 7.16, 25.68], [0.72, 0.56, 26.17], [5.83, 7.34, 6.83], [5.83, 0.73, 7.37], [5.83, 5.58, 7.4], [4.17, 8.26, 7.22], [4.17, 11.75, 7.74], [4.17, 2.61, 7.71], [5.83, 3.74, 7.81], [5.83, 9.91, 8.36], [4.17, 6.05, 9.18], [4.17, 12.22, 9.69], [5.83, 0.56, 9.89], [5.83, 4.25, 9.87], [5.83, 7.74, 10.22], [4.16, 10.41, 10.35], [4.17, 2.43, 10.45], [4.17, 8.5, 10.94], [5.83, 4.74, 11.74], [5.83, 10.81, 12.26], [5.83, 2.81, 12.35], [4.17, 5.5, 12.49], [4.17, 8.9, 12.86], [4.17, 12.67, 12.9], [5.83, 1.01, 13.08], [5.83, 7.11, 13.62], [4.17, 3.44, 14.24], [4.17, 9.54, 14.78], [5.83, 10.59, 14.96], [5.83, 1.65, 15.0], [5.83, 5.05, 15.38], [4.17, 7.74, 15.52], [4.17, 12.45, 15.6], [4.17, 5.81, 16.13], [5.83, 2.11, 16.89], [5.83, 8.18, 17.42], [5.83, 0.17, 17.5], [4.17, 2.86, 17.64], [4.17, 6.27, 18.02], [4.17, 10.03, 18.06], [5.83, 11.09, 18.24], [5.83, 4.47, 18.78], [4.17, 0.81, 19.4], [4.17, 6.9, 19.94], [5.83, 7.95, 20.12], [5.83, 11.72, 20.16], [5.83, 2.41, 20.53], [4.17, 5.1, 20.67], [4.17, 9.81, 20.76], [4.17, 3.17, 21.29], [5.84, 12.17, 22.05], [5.82, 5.49, 22.56], [5.83, 10.24, 22.64], [4.17, 0.21, 22.78], [4.2, 3.6, 23.18], [4.17, 7.4, 23.13], [5.88, 8.43, 23.32], [5.77, 1.88, 23.9], [4.2, 10.82, 24.55], [4.25, 4.28, 25.5], [5.9, 5.36, 25.17], [5.93, 8.88, 25.22], [5.59, 12.51, 26.01], [3.78, 2.47, 25.98], [4.27, 7.22, 25.68], [3.85, 0.61, 26.29], [5.72, 3.65, 46.77], [5.94, 10.01, 46.77], [4.57, 6.21, 46.93], [0.43, 12.57, 46.92], [5.84, 1.54, 46.25], [5.82, 7.89, 46.25], [1.23, 7.43, 46.0], [3.77, 1.08, 46.0], [4.95, 4.89, 46.07], [0.04, 11.24, 46.07], [3.39, 11.75, 45.26], [1.6, 5.39, 45.26], [6.02, 5.54, 44.96], [5.64, 11.9, 44.97], [1.36, 10.71, 45.22], [3.63, 4.36, 45.23], [3.76, 9.5, 44.57], [1.23, 3.14, 44.58], [5.55, 2.05, 44.05], [6.1, 8.4, 44.05], [1.69, 8.67, 44.2], [3.3, 2.31, 44.2], [0.23, 2.7, 43.36], [4.76, 9.06, 43.36], [3.43, 0.1, 43.4], [1.56, 6.46, 43.4], [5.85, 6.18, 42.84], [5.8, 12.53, 42.84], [0.84, 1.38, 42.63], [4.15, 7.73, 42.63], [6.57, 3.95, 42.4], [5.1, 10.3, 42.4], [1.79, 9.0, 41.88], [3.21, 2.65, 41.88], [0.83, 11.54, 41.62], [4.16, 5.18, 41.62], [2.47, 6.76, 41.41], [2.52, 0.4, 41.42], [4.8, 0.04, 40.93], [0.19, 6.4, 40.93], [1.44, 10.22, 40.87], [3.55, 3.87, 40.87], [6.66, 4.22, 40.19], [5.0, 10.58, 40.18], [2.76, 10.85, 40.11], [2.24, 4.49, 40.11], [4.6, 3.37, 39.72], [0.39, 9.73, 39.72], [0.39, 2.05, 39.52], [4.6, 8.41, 39.52], [2.24, 7.29, 39.13], [2.76, 0.93, 39.13], [5.0, 1.2, 39.06], [6.66, 7.56, 39.06], [3.55, 7.92, 38.37], [1.44, 1.56, 38.37], [0.19, 5.38, 38.31], [4.81, 11.74, 38.31], [2.53, 11.38, 37.82], [2.47, 5.02, 37.83], [4.16, 6.6, 37.62], [0.83, 0.24, 37.62], [3.18, 9.15, 37.39], [1.81, 2.79, 37.39], [5.14, 1.5, 36.81], [6.52, 7.86, 36.81], [4.16, 4.04, 36.57], [0.83, 10.4, 36.57], [5.8, 11.98, 36.37], [5.86, 5.62, 36.37], [1.47, 5.26, 35.88], [3.52, 11.62, 35.88], [4.77, 2.73, 35.82], [0.22, 9.08, 35.82], [3.32, 9.44, 35.14], [1.67, 3.09, 35.14], [6.09, 3.35, 35.06], [5.57, 9.71, 35.06], [1.27, 8.59, 34.68], [3.72, 2.24, 34.67], [3.72, 7.27, 34.48], [1.27, 0.91, 34.47], [5.57, 12.51, 34.09], [6.09, 6.15, 34.09], [1.67, 6.42, 34.01], [3.32, 0.06, 34.01], [0.22, 0.42, 33.33], [4.77, 6.78, 33.33], [3.52, 10.6, 33.26], [1.47, 4.24, 33.26], [5.86, 3.89, 32.78], [5.8, 10.24, 32.78], [0.85, 11.8, 32.64], [4.15, 5.44, 32.62], [6.53, 1.66, 32.36], [5.11, 8.02, 32.35], [1.77, 6.74, 31.73], [3.18, 0.41, 31.73], [0.73, 9.28, 31.48], [4.28, 2.93, 31.35], [2.48, 4.52, 31.28], [2.51, 10.87, 31.34], [4.84, 10.5, 30.81], [0.17, 4.18, 30.87], [1.34, 7.95, 30.74], [3.59, 1.59, 30.68], [6.66, 1.94, 30.12], [4.9, 8.33, 30.12], [2.64, 8.68, 30.03], [2.28, 2.31, 29.98], [4.65, 0.96, 29.59], [0.26, 7.37, 29.63], [0.55, 12.45, 29.73], [4.22, 6.18, 29.74], [2.02, 4.97, 28.88], [2.94, 11.39, 29.07], [5.25, 11.48, 28.92], [6.3, 5.12, 29.04], [3.29, 5.89, 28.42], [1.59, 12.11, 28.53], [0.07, 3.15, 28.33], [4.69, 9.46, 28.19], [2.6, 9.39, 27.8], [2.12, 2.97, 27.6], [4.34, 5.04, 27.52], [0.84, 10.96, 27.65], [2.7, 7.17, 27.63], [1.99, 0.75, 27.74]], "relaxed_positions_A": [[2.5, 7.34, 6.83], [2.5, 0.73, 7.37], [2.5, 5.58, 7.4], [0.83, 8.26, 7.22], [0.83, 11.75, 7.74], [0.83, 2.61, 7.71], [2.5, 3.74, 7.81], [2.5, 9.91, 8.36], [0.83, 6.05, 9.18], [0.83, 12.22, 9.69], [2.5, 0.56, 9.89], [2.5, 4.25, 9.87], [2.5, 7.74, 10.22], [0.83, 10.41, 10.35], [0.83, 2.43, 10.45], [0.83, 8.5, 10.94], [2.5, 4.74, 11.74], [2.5, 10.81, 12.26], [2.5, 2.81, 12.35], [0.83, 5.5, 12.49], [0.83, 8.9, 12.86], [0.83, 12.67, 12.9], [2.5, 1.01, 13.08], [2.5, 7.11, 13.62], [0.83, 3.44, 14.24], [0.83, 9.54, 14.78], [2.5, 10.59, 14.96], [2.5, 1.65, 15.0], [2.5, 5.05, 15.38], [0.83, 7.74, 15.52], [0.83, 12.45, 15.6], [0.83, 5.81, 16.13], [2.5, 2.11, 16.89], [2.5, 8.18, 17.42], [2.5, 0.17, 17.5], [0.83, 2.86, 17.64], [0.83, 6.27, 18.02], [0.83, 10.03, 18.06], [2.5, 11.09, 18.24], [2.5, 4.47, 18.78], [0.83, 0.81, 19.4], [0.83, 6.9, 19.94], [2.5, 7.95, 20.12], [2.5, 11.72, 20.16], [2.5, 2.41, 20.53], [0.83, 5.1, 20.67], [0.83, 9.81, 20.76], [0.83, 3.17, 21.23], [2.47, 12.16, 22.08], [2.53, 5.47, 22.59], [2.49, 10.24, 22.71], [0.8, 0.25, 22.77], [0.8, 3.61, 23.11], [0.91, 7.37, 23.15], [2.53, 8.44, 23.33], [2.48, 1.88, 23.8], [0.8, 10.73, 24.69], [0.81, 4.24, 25.0], [2.48, 5.25, 25.21], [2.55, 9.08, 25.52], [2.43, 12.44, 25.36], [0.89, 2.44, 25.69], [0.93, 7.16, 25.69], [0.73, 0.57, 26.16], [5.83, 7.34, 6.83], [5.83, 0.73, 7.37], [5.83, 5.58, 7.4], [4.17, 8.26, 7.22], [4.17, 11.75, 7.74], [4.17, 2.61, 7.71], [5.83, 3.74, 7.81], [5.83, 9.91, 8.36], [4.17, 6.05, 9.18], [4.17, 12.22, 9.69], [5.83, 0.56, 9.89], [5.83, 4.25, 9.87], [5.83, 7.74, 10.22], [4.16, 10.41, 10.35], [4.17, 2.43, 10.45], [4.17, 8.5, 10.94], [5.83, 4.74, 11.74], [5.83, 10.81, 12.26], [5.83, 2.81, 12.35], [4.17, 5.5, 12.49], [4.17, 8.9, 12.86], [4.17, 12.67, 12.9], [5.83, 1.01, 13.08], [5.83, 7.11, 13.62], [4.17, 3.44, 14.24], [4.17, 9.54, 14.78], [5.83, 10.59, 14.96], [5.83, 1.65, 15.0], [5.83, 5.05, 15.38], [4.17, 7.74, 15.52], [4.17, 12.45, 15.6], [4.17, 5.81, 16.13], [5.83, 2.11, 16.89], [5.83, 8.18, 17.42], [5.83, 0.17, 17.5], [4.17, 2.86, 17.64], [4.17, 6.27, 18.02], [4.17, 10.03, 18.06], [5.83, 11.09, 18.24], [5.83, 4.47, 18.78], [4.17, 0.81, 19.4], [4.17, 6.9, 19.94], [5.83, 7.95, 20.12], [5.83, 11.72, 20.16], [5.83, 2.41, 20.53], [4.17, 5.1, 20.67], [4.17, 9.81, 20.76], [4.17, 3.17, 21.29], [5.84, 12.17, 22.04], [5.83, 5.51, 22.55], [5.83, 10.24, 22.64], [4.17, 0.21, 22.78], [4.2, 3.6, 23.19], [4.17, 7.4, 23.14], [5.88, 8.43, 23.33], [5.79, 1.87, 23.87], [4.2, 10.82, 24.54], [4.26, 4.28, 25.48], [5.9, 5.37, 25.16], [5.93, 8.89, 25.23], [5.62, 12.52, 25.93], [3.77, 2.48, 26.01], [4.28, 7.22, 25.7], [3.9, 0.62, 26.26], [5.71, 3.65, 46.77], [5.94, 10.0, 46.77], [4.56, 6.21, 46.92], [0.43, 12.57, 46.92], [5.84, 1.53, 46.25], [5.82, 7.89, 46.25], [1.22, 7.43, 46.0], [3.76, 1.08, 46.0], [4.94, 4.88, 46.07], [0.04, 11.24, 46.07], [3.39, 11.74, 45.26], [1.59, 5.39, 45.26], [6.01, 5.54, 44.96], [5.63, 11.9, 44.96], [1.36, 10.71, 45.22], [3.62, 4.35, 45.22], [3.76, 9.5, 44.57], [1.22, 3.14, 44.57], [5.55, 2.04, 44.05], [6.1, 8.4, 44.05], [1.69, 8.67, 44.19], [3.29, 2.31, 44.2], [0.23, 2.7, 43.36], [4.76, 9.05, 43.36], [3.43, 0.1, 43.4], [1.55, 6.46, 43.4], [5.85, 6.17, 42.84], [5.8, 12.53, 42.84], [0.84, 1.37, 42.63], [4.14, 7.73, 42.63], [6.56, 3.94, 42.4], [5.09, 10.3, 42.4], [1.78, 9.0, 41.88], [3.2, 2.64, 41.88], [0.83, 11.54, 41.61], [4.16, 5.18, 41.62], [2.46, 6.76, 41.41], [2.52, 0.4, 41.41], [4.8, 0.04, 40.93], [0.18, 6.4, 40.93], [1.43, 10.22, 40.86], [3.55, 3.86, 40.87], [6.65, 4.22, 40.18], [5.0, 10.58, 40.18], [2.75, 10.85, 40.1], [2.23, 4.49, 40.11], [4.6, 3.37, 39.72], [0.38, 9.73, 39.72], [0.39, 2.05, 39.52], [4.6, 8.41, 39.52], [2.23, 7.29, 39.13], [2.75, 0.93, 39.13], [5.0, 1.2, 39.05], [6.65, 7.56, 39.05], [3.55, 7.92, 38.37], [1.43, 1.56, 38.37], [0.18, 5.38, 38.31], [4.8, 11.74, 38.31], [2.52, 11.38, 37.82], [2.46, 5.02, 37.82], [4.15, 6.6, 37.62], [0.83, 0.24, 37.62], [3.18, 9.14, 37.39], [1.8, 2.78, 37.38], [5.14, 1.5, 36.8], [6.51, 7.85, 36.81], [4.16, 4.04, 36.57], [0.82, 10.4, 36.57], [5.8, 11.98, 36.37], [5.85, 5.62, 36.37], [1.47, 5.26, 35.88], [3.52, 11.62, 35.88], [4.77, 2.72, 35.82], [0.22, 9.08, 35.82], [3.32, 9.44, 35.14], [1.66, 3.08, 35.14], [6.08, 3.35, 35.06], [5.57, 9.71, 35.06], [1.27, 8.59, 34.67], [3.72, 2.23, 34.67], [3.72, 7.26, 34.47], [1.27, 0.91, 34.47], [5.56, 12.51, 34.08], [6.08, 6.15, 34.08], [1.66, 6.42, 34.01], [3.32, 0.06, 34.01], [0.21, 0.42, 33.33], [4.77, 6.78, 33.32], [3.52, 10.6, 33.26], [1.47, 4.24, 33.26], [5.85, 3.88, 32.78], [5.79, 10.24, 32.78], [0.84, 11.79, 32.64], [4.14, 5.44, 32.62], [6.52, 1.66, 32.36], [5.1, 8.02, 32.35], [1.76, 6.74, 31.73], [3.18, 0.42, 31.73], [0.73, 9.28, 31.49], [4.27, 2.94, 31.36], [2.48, 4.53, 31.27], [2.5, 10.88, 31.33], [4.83, 10.49, 30.82], [0.17, 4.17, 30.87], [1.32, 7.95, 30.74], [3.6, 1.59, 30.68], [6.69, 1.94, 30.12], [4.87, 8.31, 30.13], [2.61, 8.69, 30.02], [2.29, 2.32, 29.98], [4.67, 0.95, 29.61], [0.23, 7.37, 29.64], [0.57, 12.41, 29.79], [4.18, 6.16, 29.76], [2.01, 4.96, 28.85], [2.95, 11.4, 29.05], [5.26, 11.46, 28.95], [6.29, 5.12, 29.04], [3.28, 5.89, 28.41], [1.57, 12.11, 28.55], [0.05, 3.15, 28.33], [4.69, 9.45, 28.2], [2.59, 9.39, 27.79], [2.11, 2.97, 27.58], [4.36, 5.09, 27.5], [0.82, 10.95, 27.68], [2.69, 7.18, 27.63], [1.9, 0.76, 27.77]], "largest_force_eV_per_A": 0.059}, "run_times": ["structure search with the learned potential PET-MAD and D3 (256 atoms): 1,506 s on 16 vCPUs (AMD EPYC).", "r²SCAN+rVV10 potentials and edges of a bulk crystal in our DFT code, 2 runs (16 to 32 atoms): 10 to 22 s each on 16 vCPUs (Intel Xeon).", "HSE06 band edges of a bulk crystal in our DFT code (16 atoms): 8 s on 16 vCPUs (AMD EPYC).", "HSE06 band edges of a bulk crystal in our DFT code (32 atoms): 7 s on 60 vCPUs (AMD EPYC).", "r²SCAN+rVV10 relaxation of a slab in our DFT code, 7 runs (128 to 256 atoms): 151 to 1,421 s each on 16 vCPUs (AMD EPYC).", "r²SCAN+rVV10 single point of a slab in our DFT code, 7 runs (128 to 256 atoms): 79 to 482 s each on 16 vCPUs (AMD EPYC)."]}